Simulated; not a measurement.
{"material": "I4₁/amd TiO₂(101) on Pm-3m LaAlO₃(110)", "family": "junctions of semiconductors and insulators", "design": {"substrate": "LaAlO3 Pm-3m", "film": "TiO2 I4_1/amd", "fit": 1}, "method": "One abrupt interface between two stoichiometric slabs in vacuum, at 0 K, with the film strained to the substrate. Indices are on the axes of each space group's standard setting. Each crystal was relaxed beforehand in r²SCAN+rVV10 in VASP. The learned potential PET-MAD ranked its faces and endings, and with D3 chose the arrangement, and but for magnetic metals and some other magnets set the film's thinning and inner displacements and each slab's far face, which DFT holds as they are. r²SCAN+rVV10 in our DFT code (PAW, 480 eV, dipole correction) relaxed up to 6 Å on each side of the interface, and the same atoms of each slab alone, for up to three pairs of endings. The values are those of the pair with the highest work of separation less the cost of its two cuts, which is the potential's less what the bare slabs gain in DFT. Band edges are those of the unstrained bulk crystals in HSE06, plus any spin–orbit shift from r²SCAN in VASP, lined up by the atoms' potentials in each slab's middle, and followed to the interface along any field there.", "check_against_measurements": {"summary": "The valence offsets were compared with published measurements on 103 pairs, whatever face was measured, and the conduction offsets on 40, many of them derived from measured gaps. They were 0.91 and 0.93 eV off (root mean square). Half of the valence offsets were within 0.38 eV, but 19 missed by over 1 eV, and the worst by 3.9 eV. Sorted afterwards, those with a face that is said to be made neutral by a partly filled plane, or with a warning of a field, did no better than predicting no change, and those with a gap of over 6 eV were about 1.2 eV off. The work and the dipole are unchecked. About a fifth of the library was added after this comparison: most of its magnets, ordered alloys and semimetals, every crystal of over 24 atoms, and those with Pr, Nd or a noble gas.", "properties": {"valence offset": {"bar": "missed, with a mean error in a change of 0.92 eV, against a bar of 0.35 and 1.76 for predicting no change", "least_change_taken_as_resolved": "0.95 eV"}, "conduction offset": {"bar": "missed, with a mean error in a change of 0.70 eV, against a bar of 0.35 and 1.42 for predicting no change", "least_change_taken_as_resolved": "0.95 eV"}}}, "known_limit": "Our DFT code often warns that a k-mesh, which is shifted off Γ, lacks the crystal's symmetry. For 107 bulk crystals with that warning, the HSE06 gaps were within 0.1 eV of VASP's. Its effect on the slabs is untested.", "warnings": ["Nothing tests how far the two crystals would react in time, or whether this interface could be grown. Other faces, endings or oxygen contents can give very different values."], "caution": "Some of these results are doubtful; see the notes after them.", "substrate": {"formula": "LaAlO3", "space_group": "Pm-3m", "lattice_lengths_A": [3.775, 3.775, 3.775], "face": "(110)", "cells_in_the_ending": 1, "outer_planes_before_relaxing": "O, LaAlO at 1.3 Å, O₂ at 2.7 Å (the cut goes through a plane of O₂, and leaves it partly filled, with O)", "on_the_relaxed_bare_face": "each element's outermost atom lies at a depth of 0.0 Å for O, 0.9 Å for La and 1.1 Å for Al", "hse06_gap_eV": 4.87, "r2scan_rvv10_gap_without_spin_orbit_coupling_eV": 4.0, "spin_orbit_coupling_included": true, "bare_ionisation_energy_eV": 7.39, "bare_electron_affinity_eV": 2.53}, "film": {"formula": "TiO2", "space_group": "I4_1/amd", "lattice_lengths_A": [3.785, 3.785, 9.516], "face": "(101)", "cells_in_the_ending": 1, "outer_planes_before_relaxing": "O, TiO at 0.8 Å, TiO at 1.5 Å, O at 2.3 Å", "on_the_relaxed_bare_face": "each element's outermost atom lies at a depth of 0.0 Å for O and 0.9 Å for Ti", "note": "The lattice lengths are the unstrained crystal's, and the bare levels the strained film's.", "hse06_gap_eV": 3.59, "r2scan_rvv10_gap_without_spin_orbit_coupling_eV": 2.48, "spin_orbit_coupling_included": false, "bare_ionisation_energy_eV": 8.62, "bare_electron_affinity_eV": 5.02}, "fit": "2 cells of TiO₂(101) on 2 of LaAlO₃(110), with [010] along [001], in 40.3 Å² and 142 atoms; the film is strained by +4.2% and −0.3% in the plane and −1.7% along its normal", "values": {"valence_offset_eV": -0.22, "conduction_offset_eV": -1.5, "work_of_separation_J_per_m2": 1.64, "shortest_distance_across_A": 1.88, "interface_dipole_eV": 1.0, "alignment": "staggered (type II), with the lower conduction edge in TiO₂ and the higher valence edge in LaAlO₃"}, "standard_errors": {}, "definitions": {"valence_offset_eV": "The film's valence edge less the substrate's.", "conduction_offset_eV": "The film's conduction edge less the substrate's.", "work_of_separation_J_per_m2": "The energy to part the interface into two relaxed slabs, with the film still strained.", "shortest_distance_across_A": "The shortest distance between an atom of the substrate and one of the film.", "interface_dipole_eV": "How far joining raises the film's levels against the substrate's, from where a common vacuum level puts them."}, "search": ["the learned potential PET-MAD, with D3's dispersion, relaxed 32 placings, and has a work of separation of 1.77 J/m² for this one", "LaAlO₃ ends, before relaxing and in one cell of its face, in O, LaAlO at 1.3 Å, O₂ at 2.7 Å (the cut goes through a plane of O₂, and leaves it partly filled, with O)", "TiO₂ ends, before relaxing and in one cell of its face, in O, TiO at 0.8 Å, TiO at 1.5 Å, O at 2.3 Å"], "other_endings": [], "bonding": "shortest distance across 1.88 Å (O–Al, the film's atom first); contacts within 1.17 times their covalent radii and 0.7 Å of both atoms' shortest: O–Al 2.5 per nm² at 1.88 Å, Ti–O 7.4 per nm² at 1.95–2.34 Å, O–La 9.9 per nm² at 2.32–3.03 Å", "structure": {"cell_A": [[3.775, 0.0, 0.0], [0.0, 10.677, 0.0], [0.0, 0.0, 51.84]], "symbols": "O La Al O O O La Al O O O La Al O O O La Al O O O La Al O O O La Al O O O La Al O O O La Al O O O La Al O O O La Al O O O La Al O O O La Al O O O La Al O O O La Al O O O Ti O O Ti O O Ti O O Ti O O Ti O O Ti O O Ti O O Ti O O Ti O O Ti O O Ti O O Ti O O Ti O O Ti O O Ti O O Ti O O Ti O O Ti O O Ti O O Ti O O Ti O O Ti O O Ti O O Ti O", "substrate_atoms": 70, "positions_from_the_learned_potential_A": [[1.89, 4.32, 6.66], [0.0, 5.28, 7.63], [1.89, 2.82, 7.74], [0.0, 2.53, 7.56], [1.89, 1.28, 8.87], [1.89, 3.9, 9.19], [3.77, 2.65, 10.37], [1.89, 5.34, 10.35], [0.0, 5.36, 10.35], [1.89, 4.06, 11.75], [1.89, 1.38, 11.64], [0.0, 0.0, 13.02], [1.89, 2.67, 13.02], [0.0, 2.67, 13.02], [1.89, 1.33, 14.36], [1.89, 4.0, 14.36], [0.0, 2.67, 15.69], [1.89, 0.0, 15.69], [0.0, 0.0, 15.69], [1.89, 4.0, 17.03], [1.89, 1.33, 17.03], [0.0, 0.0, 18.36], [1.89, 2.67, 18.36], [0.0, 2.67, 18.36], [1.89, 1.34, 19.68], [1.89, 4.07, 19.62], [3.77, 2.61, 20.99], [1.89, 10.65, 21.04], [0.0, 10.63, 20.98], [1.89, 3.96, 22.2], [1.89, 1.27, 22.33], [3.77, 0.14, 23.95], [1.89, 2.66, 23.54], [0.0, 2.64, 23.44], [1.89, 3.99, 24.8], [1.89, 9.66, 6.66], [0.0, 10.61, 7.63], [1.89, 8.16, 7.74], [0.0, 7.87, 7.56], [1.89, 6.62, 8.87], [1.89, 9.23, 9.19], [3.77, 7.99, 10.37], [1.89, 0.0, 10.35], [0.0, 0.02, 10.35], [1.89, 9.4, 11.75], [1.89, 6.72, 11.64], [0.0, 5.34, 13.02], [1.89, 8.01, 13.02], [0.0, 8.01, 13.02], [1.89, 6.67, 14.36], [1.89, 9.34, 14.36], [0.0, 8.01, 15.69], [1.89, 5.34, 15.69], [0.0, 5.34, 15.69], [1.89, 9.34, 17.03], [1.89, 6.67, 17.03], [0.0, 5.34, 18.36], [1.89, 8.01, 18.36], [0.0, 8.01, 18.36], [1.89, 6.73, 19.76], [1.89, 9.35, 19.67], [3.77, 8.04, 21.02], [1.89, 5.34, 21.01], [3.77, 5.43, 21.03], [1.89, 9.23, 22.31], [1.89, 6.64, 22.67], [3.77, 5.18, 23.65], [1.89, 8.19, 23.78], [0.0, 7.97, 24.16], [1.89, 9.69, 24.89], [1.89, 4.42, 45.18], [1.89, 2.82, 44.31], [0.01, 2.27, 44.49], [1.89, 0.77, 43.88], [0.0, 0.35, 43.8], [1.89, 3.81, 42.83], [0.01, 0.71, 41.78], [1.9, 4.26, 40.95], [0.01, 3.82, 40.78], [1.89, 2.32, 40.37], [0.01, 1.9, 40.2], [1.9, 5.38, 39.45], [0.01, 2.21, 38.31], [0.01, 0.34, 37.55], [0.01, 5.27, 37.38], [1.89, 3.77, 36.91], [0.01, 3.36, 36.74], [0.01, 1.5, 35.99], [0.01, 3.66, 34.85], [0.01, 1.8, 34.09], [1.89, 1.39, 33.92], [1.89, 5.23, 33.46], [0.01, 4.82, 33.28], [0.01, 2.95, 32.53], [0.01, 5.12, 31.39], [0.01, 3.25, 30.63], [1.89, 2.8, 30.41], [0.01, 1.33, 29.86], [1.89, 0.87, 29.68], [0.01, 4.48, 29.2], [1.89, 1.15, 27.68], [3.77, 4.83, 27.37], [1.89, 4.52, 27.34], [0.0, 3.0, 26.67], [1.89, 2.79, 26.34], [1.89, 1.5, 25.01], [0.0, 9.76, 45.18], [0.01, 8.15, 44.31], [1.89, 7.61, 44.49], [0.01, 6.11, 43.88], [1.89, 5.68, 43.8], [0.01, 9.14, 42.83], [1.89, 6.04, 41.78], [0.01, 9.6, 40.95], [1.89, 9.16, 40.78], [0.01, 7.65, 40.37], [1.9, 7.24, 40.2], [0.01, 0.04, 39.45], [1.89, 7.54, 38.31], [1.89, 5.68, 37.55], [1.89, 10.61, 37.38], [0.01, 9.11, 36.91], [1.9, 8.7, 36.74], [1.9, 6.83, 35.99], [1.89, 9.0, 34.85], [1.89, 7.13, 34.09], [0.01, 6.73, 33.92], [0.01, 10.57, 33.46], [1.9, 10.16, 33.28], [1.9, 8.29, 32.53], [1.89, 10.46, 31.39], [1.89, 8.59, 30.63], [0.01, 8.24, 30.49], [1.9, 6.7, 30.15], [0.01, 6.34, 29.97], [1.89, 9.71, 28.96], [0.0, 6.72, 28.12], [1.89, 10.05, 26.98], [0.0, 9.74, 26.74], [1.89, 7.99, 26.7], [0.0, 7.65, 26.52], [0.0, 5.96, 25.82]], "relaxed_positions_A": [[1.89, 4.32, 6.66], [0.0, 5.28, 7.63], [1.89, 2.82, 7.74], [0.0, 2.53, 7.56], [1.89, 1.28, 8.87], [1.89, 3.9, 9.19], [3.77, 2.65, 10.37], [1.89, 5.34, 10.35], [0.0, 5.36, 10.35], [1.89, 4.06, 11.75], [1.89, 1.38, 11.64], [0.0, 0.0, 13.02], [1.89, 2.67, 13.02], [0.0, 2.67, 13.02], [1.89, 1.33, 14.36], [1.89, 4.0, 14.36], [0.0, 2.67, 15.69], [1.89, 0.0, 15.69], [0.0, 0.0, 15.69], [1.89, 4.0, 17.03], [1.89, 1.33, 17.03], [0.0, 0.0, 18.36], [1.89, 2.67, 18.36], [0.0, 2.67, 18.36], [1.89, 1.34, 19.7], [1.89, 4.07, 19.64], [3.77, 2.61, 21.0], [1.89, 10.65, 21.06], [0.0, 10.63, 21.01], [1.89, 3.97, 22.23], [1.89, 1.27, 22.35], [3.78, 0.14, 23.94], [1.89, 2.66, 23.57], [0.0, 2.63, 23.46], [1.89, 3.98, 24.84], [1.89, 9.66, 6.66], [0.0, 10.61, 7.63], [1.89, 8.16, 7.74], [0.0, 7.87, 7.56], [1.89, 6.62, 8.87], [1.89, 9.23, 9.19], [3.77, 7.99, 10.37], [1.89, 0.0, 10.35], [0.0, 0.02, 10.35], [1.89, 9.4, 11.75], [1.89, 6.72, 11.64], [0.0, 5.34, 13.02], [1.89, 8.01, 13.02], [0.0, 8.01, 13.02], [1.89, 6.67, 14.36], [1.89, 9.34, 14.36], [0.0, 8.01, 15.69], [1.89, 5.34, 15.69], [0.0, 5.34, 15.69], [1.89, 9.34, 17.03], [1.89, 6.67, 17.03], [0.0, 5.34, 18.36], [1.89, 8.01, 18.36], [0.0, 8.01, 18.36], [1.89, 6.73, 19.78], [1.89, 9.35, 19.68], [3.77, 8.03, 21.03], [1.89, 5.34, 21.02], [3.77, 5.43, 21.04], [1.89, 9.24, 22.34], [1.89, 6.65, 22.7], [3.78, 5.17, 23.67], [1.89, 8.19, 23.81], [0.0, 7.97, 24.22], [1.89, 9.7, 24.92], [1.89, 4.44, 45.21], [1.89, 2.84, 44.34], [0.0, 2.29, 44.53], [1.89, 0.8, 43.91], [0.0, 0.37, 43.84], [1.89, 3.83, 42.86], [0.0, 0.73, 41.81], [1.89, 4.28, 40.98], [0.0, 3.84, 40.81], [1.89, 2.34, 40.41], [0.01, 1.93, 40.23], [1.89, 5.4, 39.48], [0.0, 2.23, 38.34], [0.0, 0.36, 37.59], [0.0, 5.29, 37.42], [1.89, 3.8, 36.95], [0.01, 3.39, 36.78], [0.01, 1.52, 36.02], [0.0, 3.69, 34.88], [0.0, 1.82, 34.13], [1.89, 1.41, 33.96], [1.89, 5.26, 33.49], [0.01, 4.85, 33.32], [0.01, 2.98, 32.56], [0.0, 5.15, 31.42], [0.0, 3.28, 30.67], [1.89, 2.82, 30.45], [0.0, 1.35, 29.88], [1.89, 0.88, 29.71], [0.0, 4.5, 29.23], [1.89, 1.15, 27.71], [3.77, 4.82, 27.4], [1.89, 4.5, 27.37], [0.0, 3.0, 26.7], [1.89, 2.78, 26.37], [1.89, 1.49, 25.04], [0.0, 9.78, 45.21], [0.0, 8.18, 44.34], [1.89, 7.63, 44.53], [0.0, 6.13, 43.91], [1.89, 5.71, 43.84], [0.0, 9.17, 42.86], [1.89, 6.07, 41.81], [0.0, 9.62, 40.98], [1.89, 9.18, 40.81], [0.0, 7.68, 40.41], [1.89, 7.27, 40.23], [0.01, 0.06, 39.48], [1.89, 7.57, 38.34], [1.89, 5.7, 37.59], [1.89, 10.63, 37.42], [0.0, 9.14, 36.95], [1.89, 8.73, 36.78], [1.89, 6.86, 36.02], [1.89, 9.03, 34.88], [1.89, 7.16, 34.13], [0.0, 6.75, 33.96], [0.0, 10.6, 33.49], [1.89, 10.18, 33.32], [1.89, 8.32, 32.56], [1.89, 10.49, 31.42], [1.89, 8.62, 30.67], [0.0, 8.26, 30.52], [1.89, 6.72, 30.17], [0.0, 6.36, 30.0], [1.89, 9.72, 29.0], [0.0, 6.72, 28.14], [1.89, 10.06, 26.99], [0.0, 9.75, 26.78], [1.89, 7.98, 26.71], [0.0, 7.65, 26.54], [0.0, 5.95, 25.86]], "largest_force_eV_per_A": 0.041}, "notes_on_the_results": {"warnings": ["LaAlO₃'s bare levels, and so the dipole, are those of its partly filled plane, and may be far from a real surface's. So may the line-up, where the crystals hardly bond.", "The slab of TiO₂ carries a field, by which its levels are put 0.12 eV lower at the interface than in its middle. The values are less sure for that.", "The crystals have begun to react or mix, and the values include that. These atoms have lost at least half of their shortest bonds to their own crystal, and are bonded to the other: 1 O of TiO₂ (from Ti to Al)."]}, "run_times": ["structure search with the learned potential PET-MAD and D3 (142 atoms): 688 s on 16 vCPUs (AMD EPYC).", "r²SCAN+rVV10 potentials and edges of a bulk crystal in our DFT code, 2 runs (5 to 6 atoms): 4 to 7 s each on 16 vCPUs (AMD EPYC, Intel Xeon).", "HSE06 band edges of a bulk crystal in our DFT code, 2 runs (5 to 6 atoms): 5 to 8 s each on 16 vCPUs (AMD EPYC).", "r²SCAN+rVV10 relaxation of a slab in our DFT code, 3 runs (70 to 142 atoms): 36 to 235 s each on 16 vCPUs (AMD EPYC).", "r²SCAN+rVV10 single point of a slab in our DFT code, 3 runs (70 to 142 atoms): 21 to 143 s each on 16 vCPUs (AMD EPYC, Intel Xeon)."]}